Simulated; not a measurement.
{"series": "Pairs of Mg on a site of Hf with a defect on a site of Hf in polar Hf0.5Zr0.5O2 with its cations ordered, at the charge -3", "what_changes": "the partner", "about": "These values are gathered from the members' own records, and the series may have further members that aren't given here. A pair of members is compared in the methods that have both. The methods disagree on it if two put it in opposite orders, each by more than any stated margin, and it's otherwise too close to tell if one is within that margin. Signs are counted likewise. A percentage is null where the mean size is within the margin. Agreement between methods doesn't show that they're right.", "quantities": [{"quantity": "the relaxation volume with the Fermi level tied to the valence band's edge, in Å³", "methods_and_checks": ["Plane-wave PAW DFT, from supercells' stresses, with each method on its own lattice. Against measurements, and as a share of their mean size, HSE06 missed the volumes of 12 dopants in Si, Ge, GaAs and diamond by 20% on average, the pressure shifts of 16 levels in Si, Ge, GaAs and InP by 19%, and the traceless dipoles of 6 defects in Si and diamond by 26%, with every clear sign right. Most of those levels' shifts are largely the band's own. No other host was checked, and so no oxide or nitride."], "members": [{"member": "La on a site of Hf", "note": "In the search this pair lay above its separated parts at every Fermi level, so it isn't bound, and would last only while they can't move.", "HSE06": 16.2, "DD-r²SCAN": 16.4, "r²SCAN": 16.5}, {"member": "Sc on a site of Hf", "note": "In the search this pair lay above its separated parts at every Fermi level, so it isn't bound, and would last only while they can't move.", "HSE06": 4.3, "DD-r²SCAN": 4.5, "r²SCAN": 4.4}, {"member": "Ti on a site of Hf", "note": "In the search this pair lay above its separated parts at every Fermi level, so it isn't bound, and would last only while they can't move.", "HSE06": 2.9, "DD-r²SCAN": 3.0, "r²SCAN": 2.9}], "agreement": {"margin": 0.7, "all methods": {"on_each_member's_sign": {"agree": 3, "disagree": 0}, "on_each_pair's_order": {"agree": 3, "disagree": 0}}, "DD-r²SCAN against HSE06": {"on_each_member's_sign": {"agree": 3, "disagree": 0}, "on_each_pair's_order": {"agree": 3, "disagree": 0}, "mean_difference": 0.167, "mean_absolute_difference_as_percent_of_the_mean_size": 2.1, "mean_absolute_difference_in_changes_between_members_as_percent_of_their_mean_size": 0.8}, "r²SCAN against HSE06": {"on_each_member's_sign": {"agree": 3, "disagree": 0}, "on_each_pair's_order": {"agree": 3, "disagree": 0}, "mean_difference": 0.133, "mean_absolute_difference_as_percent_of_the_mean_size": 1.7, "mean_absolute_difference_in_changes_between_members_as_percent_of_their_mean_size": 2.3}}}]}